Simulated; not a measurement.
{"property": "how strain changes a point defect's energies", "host": "zinc-blende CdTe", "formula": "CdTe", "defect": "a vacancy of Te", "symbol": "v_Te", "method": "Plane-wave PAW DFT, in a supercell of 256 sites with one k-point away from Γ, Gaussian smearing of 0.01 eV and no symmetry, at 0 K and without vibrations, dispersion or spin–orbit coupling. Each charge starts from its own lowest site, structure and spin, which a search of many sites, rebonded shapes and random moves had found in r²SCAN and HSE06, without strain and with an older build. Other low shapes or spins were tried again here, and any that came lower was taken. HSE06 relaxed the atoms to 0.005 eV/Å without strain, and to 0.01 at each strain of the series. DD-r²SCAN and r²SCAN each moved the atoms again, without strain. Each method has its own lattice and elastic constants, and its cutoff's middle is 390 eV in HSE06, 450 eV in DD-r²SCAN and 450 eV in r²SCAN. DD-r²SCAN is a dielectric-dependent global hybrid on r²SCAN, whose 13.3% of exact exchange is the inverse of r²SCAN's optical permittivity. Each relaxed cell was searched for lower electronic states. A strained one starts from the unstrained structure and magnetic order, so another form may come lower under strain. Dipoles come from the stress less the perfect supercell's, averaged over the defect's own symmetry. Charged formation energies have Kumagai and Oba's correction, with r²SCAN's static permittivity and its slope in the strain. Their dipoles take the band edge's own slope, in place of the program's estimated offset.", "known_error": "Against measurements, and as a share of their mean size, HSE06 missed the volumes of 12 dopants in Si, Ge, GaAs and diamond by 20% on average, the pressure shifts of 16 levels in Si, Ge, GaAs and InP by 19%, and the traceless dipoles of 6 defects in Si and diamond by 26%, with every clear sign right. Most of those levels' shifts are largely the band's own. No other host was checked, and so no oxide or nitride.", "definitions": "Strain and stress are positive in tension. The conventional cell's a lies along x and its b in the plane of x and y, and tensors are listed as xx, yy, zz, yz, xz and xy. The elastic dipole is minus the formation energy's slope in the strain, with the atoms' chemical potentials fixed. The relaxation volume is that energy's slope in the pressure, where 1 Å³ is 6.24 meV/GPa. It's the crystal's change of volume at a fixed number of sites. An atom's listed neighbours are only its nearest, and may leave out bonds that are over about a tenth longer. So these volumes and the series leave out the new site that a vacancy's atom may take elsewhere, which its formation volume and enthalpy would include. A charged defect's values depend on where its electrons go, and have the Fermi level tied to the valence band's top unless they name the conduction band. Where a strain splits either edge, dipoles and slopes take its mean, while the series takes the highest valence state and the lowest conduction one. Under biaxial strain the crystal is a film on the named plane with a free face, and under uniaxial stress a bar along the named direction with free sides, both by linear elasticity. Slopes are for the printed orientation under each equivalent plane or direction. The series takes at each sign the one that lowers the energy most, as if the defect could turn. Each charge is oriented and turned by itself, so the difference of two charges' printed slopes needn't be a level's.", "notes": [], "host_crystal": {"space_group": "F-43m", "a_b_c_Å": {"HSE06": [6.564, 6.564, 6.564], "DD-r²SCAN": [6.542, 6.542, 6.542], "r²SCAN": [6.557, 6.557, 6.557]}, "volume_per_atom_Å3": {"HSE06": 35.35, "DD-r²SCAN": 34.99, "r²SCAN": 35.25}, "bulk_modulus_GPa": {"HSE06": 40, "DD-r²SCAN": 42, "r²SCAN": 40}, "elastic_constants_in_HSE06_GPa": {"C11": 52, "C12": 33, "C44": 20}, "band_gap_eV": {"HSE06": 1.5, "DD-r²SCAN": 1.83, "r²SCAN": 1.17}, "gap_under_pressure_meV_per_GPa": {"HSE06": 86.0, "DD-r²SCAN": 83.7, "r²SCAN": 79.7}, "dipole_to_add_per_unit_charge_for_the_conduction_band_in_HSE06_eV": [3.4, 3.4, 3.4, 0.0, 0.0, 0.0]}, "states": [{"charge": 2, "net_spin_μB": 0, "structure_in_HSE06": {"point_group_within_0.04_Å": "-43m", "in_words": "A site of Te, which in the perfect crystal has 4 neighbours at a mean 2.84 Å, is empty, with 4 Cd at 3.57 Å from its middle. The host's other largest moves are Cd by 0.73 Å, Cd by 0.73 Å, Cd by 0.73 Å and Cd by 0.73 Å.", "nearest_atoms_Å": ["Cd -2.06 -2.06 2.06", "Cd 2.06 -2.06 -2.06", "Cd -2.06 2.06 -2.06", "Cd 2.06 2.06 2.06"]}, "elastic_dipole_eV": {"HSE06": [9.4, 9.4, 9.4, 0.0, 0.0, 0.0], "DD-r²SCAN": [9.6, 9.6, 9.6, 0.0, 0.0, 0.0], "r²SCAN": [9.4, 9.4, 9.4, 0.0, 0.0, 0.0]}, "relaxation_volume_Å3": {"HSE06": 38.1, "DD-r²SCAN": 36.8, "r²SCAN": 37.4}, "relaxation_volume_with_the_Fermi_level_at_the_conduction_band_Å3": {"HSE06": 65.6, "DD-r²SCAN": 63.6, "r²SCAN": 62.9}, "slopes_of_the_formation_energy": {"meV_per_%_of_biaxial_strain": {"(0 0 1), (0 1 0), (1 0 0)": {"HSE06": -66, "DD-r²SCAN": -64, "r²SCAN": -62}}, "meV_per_%_of_strain_under_uniaxial_stress": {"[1 1 0], [1 -1 0], [1 0 -1], [0 1 1], [0 1 -1], [1 0 1]": {"HSE06": -33, "DD-r²SCAN": -32, "r²SCAN": -31}}}}, {"charge": 0, "net_spin_μB": 0, "structure_in_HSE06": {"point_group_within_0.04_Å": "mm2", "in_words": "A site of Te, which in the perfect crystal has 4 neighbours at a mean 2.84 Å, is empty, with 2 Cd at 2.03 Å and 2 Cd at 3.42 Å from its middle. The host's other largest moves are Cd by 0.92 Å, Cd by 0.92 Å, Cd by 0.58 Å and Cd by 0.58 Å.", "nearest_atoms_Å": ["Cd -1.00 -1.45 1.00", "Cd 1.00 -1.46 -1.00", "Cd -1.98 1.96 -1.99", "Cd 1.98 1.96 1.98"]}, "elastic_dipole_eV": {"HSE06": [-5.8, -3.8, -5.8, 0.0, 3.2, 0.0], "DD-r²SCAN": [-6.9, -4.8, -6.9, 0.0, 3.0, 0.0], "r²SCAN": [-6.9, -4.9, -6.9, 0.0, 2.9, 0.0]}, "relaxation_volume_Å3": {"HSE06": -20.9, "DD-r²SCAN": -23.7, "r²SCAN": -24.7}, "slopes_of_the_formation_energy": {"meV_per_%_of_biaxial_strain": {"(0 0 1), (1 0 0)": {"HSE06": 21, "DD-r²SCAN": 25, "r²SCAN": 26}, "(0 1 0)": {"HSE06": 67, "DD-r²SCAN": 72, "r²SCAN": 71}}, "meV_per_%_of_strain_under_uniaxial_stress": {"[1 1 0], [1 -1 0], [0 1 1], [0 1 -1]": {"HSE06": 10, "DD-r²SCAN": 13, "r²SCAN": 13}, "[1 0 -1]": {"HSE06": 65, "DD-r²SCAN": 66, "r²SCAN": 65}, "[1 0 1]": {"HSE06": 1, "DD-r²SCAN": 6, "r²SCAN": 7}}}}], "levels": [{"transition": "(+2/0)", "above_the_valence_band_eV": {"HSE06": 1.15, "DD-r²SCAN": 1.16, "r²SCAN": 0.78}, "growth_of_its_distance_from_the_valence_band_meV_per_GPa": {"HSE06": -184, "DD-r²SCAN": -189, "r²SCAN": -194}, "growth_of_its_distance_from_the_conduction_band_meV_per_GPa": {"HSE06": 270, "DD-r²SCAN": 273, "r²SCAN": 274}}], "agreement_of_the_methods": "Each of the defect's volumes and slopes has 3 methods. Of the 11 that aren't close to zero, they agree on every sign, and their range is a median 5% of the largest size. They agree on the order of the charges' volumes.", "series_in_HSE06": {"hydrostatic_pressure": {"volume_change_%": [-1.5, 0.0, 1.5], "pressure_GPa": [0.61, 0.0, -0.57], "band_gap_eV": [1.552, 1.501, 1.45], "charge_+2": {"change_in_formation_energy_meV": [140, 0, -141], "the_same_at_the_conduction_band_meV": [243, 0, -242], "mean_distance_from_an_empty_site_of_Te_to_its_neighbours_Å": [3.531, 3.572, 3.609]}, "charge_0": {"change_in_formation_energy_meV": [-90, 0, 65], "mean_distance_from_an_empty_site_of_Te_to_its_neighbours_Å": [2.656, 2.727, 2.795]}, "(+2/0)_above_the_valence_band_eV": [1.038, 1.153, 1.256]}, "biaxial_strain_on_(0 0 1)_unless_another_is_named": {"strain_%": [-2.0, -1.0, 0.0, 1.0, 2.0], "stress_GPa": [-0.88, -0.43, 0.0, 0.41, 0.79], "volume_change_per_unit_strain": 0.7, "band_gap_eV": [1.487, 1.497, 1.501, 1.427, 1.356], "rise_of_the_valence_top_beyond_its_mean_slope_meV": [56, 27, 0, 48, 92], "what_spin–orbit_coupling_would_add_to_that_rise_meV": [2, 1, 0, -23, -43], "charge_+2": {"change_in_formation_energy_meV": [223, 114, 0, 26, 34], "the_same_at_the_conduction_band_meV": [196, 107, 0, -121, -255], "mean_distance_from_an_empty_site_of_Te_to_its_neighbours_Å": [3.533, 3.552, 3.572, 3.589, 3.608]}, "charge_0": {"plane": ["(0 1 0)", "(0 1 0)", null, "(0 0 1)", "(0 0 1)"], "change_in_formation_energy_meV": [-158, -73, 0, 16, 22], "mean_distance_from_an_empty_site_of_Te_to_its_neighbours_Å": [2.693, 2.71, 2.727, 2.761, 2.801]}, "(+2/0)_above_the_valence_band_eV": [0.962, 1.059, 1.153, 1.147, 1.147]}, "uniaxial_stress_along_[1 1 0]_unless_another_is_named": {"strain_%": [-1.0, 0.0, 1.0], "stress_GPa": [-0.42, 0.0, 0.41], "volume_change_per_unit_strain": 0.35, "band_gap_eV": [1.472, 1.501, 1.464], "rise_of_the_valence_top_beyond_its_mean_slope_meV": [40, 0, 24], "what_spin–orbit_coupling_would_add_to_that_rise_meV": [-18, 0, -5], "charge_+2": {"change_in_formation_energy_meV": [110, 0, 12], "the_same_at_the_conduction_band_meV": [52, 0, -61], "mean_distance_from_an_empty_site_of_Te_to_its_neighbours_Å": [3.561, 3.572, 3.58]}, "charge_0": {"direction": ["[1 0 -1]", null, "[1 0 1]"], "change_in_formation_energy_meV": [-67, 0, -2], "mean_distance_from_an_empty_site_of_Te_to_its_neighbours_Å": [2.733, 2.727, 2.747]}, "(+2/0)_above_the_valence_band_eV": [1.064, 1.153, 1.145]}}, "run_times": ["r²SCAN relaxation and search for lower states of the perfect supercell, in the DFT code (256 atoms): 874 s on 32 vCPUs (Intel Xeon).", "r²SCAN relaxation, in the DFT code, 4 runs (255 atoms): 285 to 917 s each on 32 vCPUs (AMD EPYC, AMD EPYC 9755).", "HSE06 relaxation and search for lower states of the perfect supercell, in the DFT code (256 atoms): 171 s on one H100.", "HSE06 relaxation and search for lower states, in the DFT code, 2 runs (255 atoms): 175 to 177 s each on one H100.", "HSE06 relaxations and searches for lower states under strain of the perfect supercell, in the DFT code, 6 runs (256 atoms): 313 to 651 s each on one H100.", "HSE06 relaxations and searches for lower states under strain, in the DFT code, 2 runs (255 atoms): 1,296 to 1,331 s each on one H100.", "DD-r²SCAN relaxation and search for lower states of the perfect supercell, in the DFT code (256 atoms): 246 s on one H100.", "DD-r²SCAN relaxation and search for lower states, in the DFT code, 2 runs (255 atoms): 253 to 268 s each on one H100.", "r²SCAN relaxation and search for lower states, in the DFT code, 2 runs (255 atoms): 750 to 846 s each on 32 vCPUs (AMD EPYC 9755)."]}